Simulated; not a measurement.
{"formula": "BaGeSe3", "space_group": "P2_1/c", "property": "Bader charges", "method": {"name": "r²SCAN+rVV10, with Bader's analysis of the density", "program": "our DFT code", "known_error": "In our tests on over 100 crystals, our DFT code's and VASP's mean charges of an element differed by 0.01 e in the median, and by about 0.3 e at most, in perchlorates, where our DFT code's match a calculation with all the electrons."}, "notes": ["Sites are numbered by element in the order of the structure's list, and are given only where an element's atoms differ by 0.05 e or more.", "A Bader charge is not an oxidation state: in a salt it's usually smaller, and in an alloy it also counts how the atoms share the space.", "Our own script averages the atoms' charges, and gives any maximum of the density on a bond between two like atoms of a non-metal or metalloid to those atoms.", "The remaining notes are on the crystal's structure and ground state.", "The gap in r²SCAN+rVV10 is typically 20 to 30% too narrow, by our tests."], "caution": "The crystal's structure or ground state is in some doubt; see the notes after the results.", "structure": {"cell": {"a": 15.626, "b": 6.057, "c": 13.96, "beta": 116.18}, "sites": [["Ba", "4e", 0.136, 0.2391, 0.1087], ["Ba", "4e", 0.3633, 0.7447, 0.4726], ["Ge", "4e", 0.0749, 0.6465, 0.3054], ["Ge", "4e", 0.4254, 0.15, 0.7323], ["Se", "4e", 0.0839, 0.2522, 0.8213], ["Se", "4e", 0.1056, 0.7474, 0.4785], ["Se", "4e", 0.1822, 0.7364, 0.2383], ["Se", "4e", 0.3191, 0.2406, 0.5589], ["Se", "4e", 0.3955, 0.2497, 0.8757], ["Se", "4e", 0.4157, 0.7489, 0.2373]], "relaxed_in": "r²SCAN+rVV10", "starting_structure": "a guess, made by putting other elements into another crystal's structure, and relaxing or resizing it with learned potentials"}, "values": {"mean_charges_e": {"Ba": 1.51, "Ge": 0.98, "Se": -0.83}, "charges_of_unlike_sites_e": {"Se1": -0.7, "Se2": -0.89, "Se3": -0.89, "Se4": -0.89, "Se5": -0.89, "Se6": -0.7}, "mean_basin_volumes_Å3": {"Ba": 28.5, "Ge": 15.3, "Se": 34.8}}, "ground_state": {"method": "r²SCAN+rVV10", "program": "our DFT code", "energy_above_hull_meV_per_atom": 0, "magnetic_order": "none"}, "notes_on_the_results": {"notes": ["The remaining notes are on the crystal's structure and ground state.", "Learned potentials relaxed some other structures of this formula and put them higher, and DFT didn't calculate them, so one may still be lower."]}, "run_times": {"this_property": ["Our DFT code, r²SCAN+rVV10 single point with Bader charges (40 atoms, 36 k-points): 73 s on 16 vCPUs (Intel Xeon)."]}}